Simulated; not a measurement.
{"step": "CH2CHCH* → CHCHCH* + H*", "face": "TiN(100)", "method": "r²SCAN+rVV10 single points in two plane-wave PAW programs, our DFT code and VASP 6.6.1 (at 600 eV, mostly on its GW or hard potentials, with real-space projectors and from a rough start in RPBE), on a saddle and the minima on its two sides, as rev-vdW-DF2 made them from a learned potential's path. They share the slab of 96 atoms, the k-mesh and the smearing. Both values are without spin, so that they can be compared. rev-vdW-DF2 found no moment at the saddle, though r²SCAN may have a lower, magnetic state. The minima needn't be the lowest states of the reactants and products, and a star marks what is adsorbed. This tests the programs, and says nothing of the functional's own error.", "bonded": {"before": "C to 1 N and 2 Ti; H to 1 Ti", "top": "C to 1 N and 2 Ti; C to 1 Ti; H to 1 N and 1 Ti", "after": "C to 1 N and 2 Ti; C to 1 Ti; H to 1 N"}, "top_above_the_minimum_before_it_eV": {"our DFT code": 0.934, "VASP": 0.93, "difference": "0.004 eV, 0.4% of their mean size"}, "top_above_the_minimum_after_it_eV": {"our DFT code": 0.172, "VASP": 0.17, "difference": "0.002 eV, 1.2% of their mean size"}, "run_times": ["r²SCAN+rVV10 single point on a slab in our DFT code, with a search for lower electronic states, 3 runs (103 atoms): 124 to 204 s each on 16 vCPUs (AMD EPYC, Intel Xeon)."]}